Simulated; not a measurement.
{"property": "energy of slip along a plane", "host": "CuAl2", "host_structure": "C16", "slip": "slip by 1/2[1 -1 1] on (0 1 1)", "series": ["The slip by 1/2[1 -1 1] on (0 1 1) in C16 crystals", "Slip in C16 CuAl2"], "definition": "It's the generalised stacking-fault energy: the excess over the perfect crystal, for each unit of area, as the crystal above a plane slips on that below. Its highest value is the unstable fault energy, and isn't a dislocation's Peierls barrier. On the straight path the atoms and the cell relax only along the normal. On the free path they also relax sideways, at right angles to the vector. No atom relaxes along the vector, and the plane keeps its smallest cell, so a lower route may exist. This slip was chosen for its wide gap and short vector, and needn't be one that the crystal uses. Where the plane has unlike gaps between its layers of atoms, the curve is for one of them, which the structure shows.", "method": "r²SCAN, with plane waves and PAW, in a leaning periodic cell of 36 atoms with no vacuum, and one slip plane in its 22 Å. The learned potential PET-MAD mapped 187 shifts, up to 1.7 Å to either side of the straight path, in each of 2 gaps between atomic planes, and chose the gap. Its lowest route gave the free path's starts. The plane waves faded out smoothly about a cutoff of 450 eV, with Gaussian smearing of 0.2 eV, and energies are taken to zero width. It was relaxed on 7×7×1 k-points, and its energy is on 12×12×2. The DFT code's search for lower electronic states ran on each final structure, on the coarser mesh, and included magnetic ones. PBEsol, RPBE and LDA repeated the highest points as single points on r²SCAN's structures, at 360, 360 and 360 eV. The structures were scaled by 1.001 for PBEsol, 1.020 for RPBE and 0.991 for LDA, which brings the pure host to that functional's own volume. There is no spin–orbit coupling, and no vibration or temperature. Neighbours are listed out to 3.12 Å, or to 1.22 times the nearest one's distance if that is more.", "known_errors": "The energy of slip hasn't been checked against measurements. Cells half as long again moved six curves' tops by 0.3% on average. A search on a wider grid, with about four times the points, found no lower unbroken path for any of 20 curves drawn at random.", "geometry_r2SCAN": {"vector_in_the_printed_cells_ang": [-4.875, 0.0, 0.0], "its_length_ang": 4.875, "gap_between_the_atomic_planes_ang": 1.194}, "straight_path": {"highest_energy_mJ_per_m2": {"r2SCAN": 944, "PBEsol": 957, "RPBE": 792, "LDA": 988}, "its_share_of_the_vector": 0.66, "steepest_slope_r2SCAN_GPa": 9.66, "curve_r2SCAN": {"share_of_the_vector": [0.062, 0.125, 0.188, 0.25, 0.312, 0.375, 0.438, 0.5, 0.562, 0.625, 0.66, 0.688, 0.75, 0.812, 0.875, 0.938], "energy_mJ_per_m2": [107, 356, 609, 777, 846, 857, 849, 860, 899, 938, 944, 935, 846, 639, 358, 102], "restoring_stress_GPa": [6.5, 9.22, 7.48, 4.08, 1.28, 0.0, 1.0, 1.53, 0.74, -0.35, -1.49, -5.1, -8.82, -9.66, -6.56], "expansion_along_the_normal_ang": [0.03, 0.36, 0.41, 0.43, 0.44, 0.44, 0.43, 0.35, 0.25, 0.12, 0.02], "shortest_distance_across_the_plane_ang": ["Cu–Al 2.44", "Al–Cu 2.41", "Al–Cu 2.43", "Al–Cu 2.46", "Cu–Al 2.51", "Cu–Al 2.56", "Al–Al 2.62", "Cu–Cu 2.57", "Cu–Cu 2.49", "Cu–Cu 2.45", "Cu–Cu 2.43", "Cu–Cu 2.41", "Cu–Cu 2.37", "Cu–Cu 2.33", "Cu–Cu 2.30", "Cu–Cu 2.32"]}, "at_the_highest_point_r2SCAN": {"on_the_coarser_mesh_mJ_per_m2": 925, "nearest_inequivalent_atoms": [{"element": "Al", "height_ang": -3.36, "neighbours_ang": "2 Cu at 2.556, 1 Cu at 2.565, 1 Cu at 2.598, 1 Al at 2.710, 1 Al at 2.784, 1 Al at 2.859, 1 Al at 3.000, 1 Al at 3.061, 2 Al at 3.075", "bader_charge_e": 1.05}, {"element": "Cu", "height_ang": -3.02, "neighbours_ang": "1 Cu at 2.408, 1 Cu at 2.440, 2 Al at 2.492, 4 Al at 2.554, 2 Al at 2.563", "bader_charge_e": -2.28}, {"element": "Al", "height_ang": -2.71, "neighbours_ang": "1 Cu at 2.541, 2 Cu at 2.553, 1 Cu at 2.605, 1 Al at 2.668, 1 Al at 2.819, 1 Al at 2.832, 1 Al at 3.041, 2 Al at 3.060", "bader_charge_e": 1.02}, {"element": "Al", "height_ang": -1.6, "neighbours_ang": "1 Cu at 2.492, 2 Cu at 2.583, 1 Al at 2.641, 1 Al at 2.668, 1 Al at 2.819, 1 Al at 2.971, 1 Al at 3.000, 1 Al at 3.076", "bader_charge_e": 0.7}, {"element": "Cu", "height_ang": -1.1, "neighbours_ang": "1 Cu at 2.426, 1 Cu at 2.440, 2 Al at 2.543, 2 Al at 2.583, 1 Al at 2.598, 1 Al at 2.605", "bader_charge_e": -1.31}, {"element": "Al", "height_ang": -0.88, "neighbours_ang": "1 Cu at 2.493, 2 Cu at 2.543, 1 Al at 2.641, 1 Al at 2.784, 1 Al at 2.940, 1 Al at 3.041, 1 Al at 3.076", "bader_charge_e": 0.82}], "cell_ang": [[4.875, 0.0, 0.0], [-1.181, 4.73, 0.0], [-0.406, 1.612, 22.907]], "atoms_ang": ["Al 0.666 2.075 0.424", "Cu 3.103 1.384 0.766", "Al 3.183 3.916 1.105", "Al 0.661 4.504 2.296", "Cu 1.922 2.307 2.639", "Al 4.359 1.616 2.976", "Al 3.178 3.920 4.161", "Cu 0.740 3.229 4.509", "Al 2.001 1.032 4.849", "Al 4.354 1.619 6.040", "Cu -0.441 4.152 6.376", "Al 1.997 3.461 6.714", "Al 1.997 1.036 7.924", "Cu 3.253 5.075 8.261", "Al -0.361 2.877 8.573", "Al 1.992 3.465 9.685", "Cu 3.253 1.267 10.186", "Al -0.366 5.306 10.402", "Al 1.291 2.881 12.163", "Cu 3.729 2.190 12.379", "Al -1.067 4.722 12.880", "Al 1.286 5.310 13.993", "Cu 2.548 3.112 14.304", "Al 0.110 2.421 14.642", "Al -1.072 4.726 15.852", "Cu 1.366 4.035 16.190", "Al 2.627 1.838 16.525", "Al 0.105 2.425 17.717", "Cu 0.185 4.958 18.057", "Al 2.622 4.267 18.405", "Al 2.622 1.841 19.590", "Cu -0.997 5.880 19.927", "Al 0.264 3.683 20.270", "Al 2.617 4.271 21.461", "Cu 3.879 2.073 21.800", "Al 0.259 6.112 22.141"]}}, "free_path": "It leapt 2.5 Å sideways between two points, past a ridge that wasn't calculated, so it gives no barrier.", "perfect_crystal_r2SCAN": {"space_group": "I4/mcm (140)", "unstrained_cell_to_which_the_indices_refer": {"a_ang": 6.002, "b_ang": 6.002, "c_ang": 4.8, "alpha": 90.0, "beta": 90.0, "gamma": 90.0}, "bulk_modulus_at_fixed_shape_and_sites_GPa": 114, "atoms": [{"element": "Al", "neighbours_ang": "4 Cu at 2.556, 1 Al at 2.703, 2 Al at 2.852, 4 Al at 3.068", "bader_charge_e": 1.06}, {"element": "Cu", "neighbours_ang": "2 Cu at 2.400, 8 Al at 2.556", "bader_charge_e": -2.11}]}, "run_times": ["r²SCAN relaxation of the perfect crystal, in the DFT code (6 atoms): 59 s on 8 vCPUs (AMD EPYC).", "a search of paths of slip on the learned potential PET-MAD (18 atoms): 68 s on 16 vCPUs (AMD EPYC).", "r²SCAN single points of the perfect crystal, in the DFT code (36 atoms): 104 s on 8 vCPUs (AMD EPYC).", "r²SCAN relaxations and single points along a slip, in the DFT code, 32 runs (36 atoms): 109 to 291 s each on 16 vCPUs (AMD EPYC).", "PBEsol search for the perfect crystal's volume, in the DFT code (6 atoms): 10 s on 8 vCPUs (AMD EPYC).", "PBEsol single points on r²SCAN's structures, in the DFT code (36 atoms): 92 s on 16 vCPUs (AMD EPYC).", "RPBE search for the perfect crystal's volume, in the DFT code (6 atoms): 20 s on 8 vCPUs (AMD EPYC).", "RPBE single points on r²SCAN's structures, in the DFT code (36 atoms): 101 s on 16 vCPUs (AMD EPYC).", "LDA search for the perfect crystal's volume, in the DFT code (6 atoms): 15 s on 8 vCPUs (AMD EPYC).", "LDA single points on r²SCAN's structures, in the DFT code (36 atoms): 118 s on 16 vCPUs (AMD EPYC)."]}